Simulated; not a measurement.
{"material": "Pnma YF₃(010) on C2/m SrBi₂O₄(100)", "family": "junctions of semiconductors and insulators", "design": {"substrate": "SrBi2O4", "film": "YF3", "fit": 1}, "method": "One abrupt interface between two stoichiometric slabs in vacuum, at 0 K, with the film strained to the substrate. Indices are on the axes of each space group's standard setting. Each crystal was relaxed beforehand in r²SCAN+rVV10 in VASP. The learned potential PET-MAD ranked its faces and endings, and with D3 chose the arrangement, and but for magnetic metals and some other magnets set the film's thinning and inner displacements and each slab's far face, which DFT holds as they are. r²SCAN+rVV10 in our DFT code (PAW, 480 eV, dipole correction) relaxed up to 6 Å on each side of the interface, and the same atoms of each slab alone, for up to three pairs of endings. The values are those of the pair with the highest work of separation less the cost of its two cuts, which is the potential's less what the bare slabs gain in DFT. Band edges are those of the unstrained bulk crystals in HSE06, plus any spin–orbit shift from r²SCAN in VASP, lined up by the atoms' potentials in each slab's middle, and followed to the interface along any field there.", "check_against_measurements": {"summary": "The valence offsets were compared with published measurements on 103 pairs, whatever face was measured, and the conduction offsets on 40, many of them derived from measured gaps. They were 0.91 and 0.93 eV off (root mean square). Half of the valence offsets were within 0.38 eV, but 19 missed by over 1 eV, and the worst by 3.9 eV. Sorted afterwards, those with a face that is said to be made neutral by a partly filled plane, or with a warning of a field, did no better than predicting no change, and those with a gap of over 6 eV were about 1.2 eV off. The work and the dipole are unchecked. About a fifth of the library was added after this comparison: most of its magnets, ordered alloys and semimetals, every crystal of over 24 atoms, and those with Pr, Nd or a noble gas.", "properties": {"valence offset": {"bar": "missed, with a mean error in a change of 0.92 eV, against a bar of 0.35 and 1.76 for predicting no change", "least_change_taken_as_resolved": "0.95 eV"}, "conduction offset": {"bar": "missed, with a mean error in a change of 0.70 eV, against a bar of 0.35 and 1.42 for predicting no change", "least_change_taken_as_resolved": "0.95 eV"}}}, "known_limit": "Our DFT code often warns that a k-mesh, which is shifted off Γ, lacks the crystal's symmetry. For 107 bulk crystals with that warning, the HSE06 gaps were within 0.1 eV of VASP's. Its effect on the slabs is untested.", "warnings": ["Nothing tests how far the two crystals would react in time, or whether this interface could be grown. Other faces, endings or oxygen contents can give very different values."], "substrate": {"formula": "SrBi2O4", "space_group": "C2/m", "lattice_lengths_A": [19.207, 4.337, 6.036], "face": "(100)", "cells_in_the_ending": 1, "outer_planes_before_relaxing": "BiO₂, Bi at 0.4 Å, O at 1.9 Å, O at 2.5 Å", "on_the_relaxed_bare_face": "each element's outermost atom lies at a depth of 0.0 Å for Bi, 0.3 Å for O and 3.1 Å for Sr", "hse06_gap_eV": 3.53, "r2scan_rvv10_gap_without_spin_orbit_coupling_eV": 2.99, "spin_orbit_coupling_included": true, "bare_ionisation_energy_eV": 5.39, "bare_electron_affinity_eV": 1.85}, "film": {"formula": "YF3", "space_group": "Pnma", "lattice_lengths_A": [6.37, 6.835, 4.34], "face": "(010)", "cells_in_the_ending": 1, "outer_planes_before_relaxing": "F₂, Y₂F₂ at 1.3 Å, F₂ at 2.6 Å", "on_the_relaxed_bare_face": "each element's outermost atom lies at a depth of 0.0 Å for F and 1.3 Å for Y", "note": "The lattice lengths are the unstrained crystal's, and the bare levels the strained film's.", "hse06_gap_eV": 10.31, "r2scan_rvv10_gap_without_spin_orbit_coupling_eV": 8.72, "spin_orbit_coupling_included": true, "bare_ionisation_energy_eV": 10.94, "bare_electron_affinity_eV": 0.62}, "fit": "3 cells of YF₃(010) on 3 of SrBi₂O₄(100), with [101] along [011], in 78.5 Å² and 228 atoms; the film is strained by −1.4% and −4.0% in the plane and +2.2% along its normal", "values": {"valence_offset_eV": -5.45, "conduction_offset_eV": 1.33, "work_of_separation_J_per_m2": 0.24, "shortest_distance_across_A": 3.1, "interface_dipole_eV": 0.11, "alignment": "straddling (type I), with the lower conduction edge in SrBi₂O₄ and the higher valence edge in SrBi₂O₄"}, "standard_errors": {}, "definitions": {"valence_offset_eV": "The film's valence edge less the substrate's.", "conduction_offset_eV": "The film's conduction edge less the substrate's.", "work_of_separation_J_per_m2": "The energy to part the interface into two relaxed slabs, with the film still strained.", "shortest_distance_across_A": "The shortest distance between an atom of the substrate and one of the film.", "interface_dipole_eV": "How far joining raises the film's levels against the substrate's, from where a common vacuum level puts them."}, "search": ["the learned potential PET-MAD, with D3's dispersion, relaxed 32 placings, and has a work of separation of 0.26 J/m² for this one", "SrBi₂O₄ ends, before relaxing and in one cell of its face, in BiO₂, Bi at 0.4 Å, O at 1.9 Å, O at 2.5 Å", "YF₃ ends, before relaxing and in one cell of its face, in F₂, Y₂F₂ at 1.3 Å, F₂ at 2.6 Å"], "other_endings": [], "bonding": "shortest distance across 3.10 Å (F–Bi, the film's atom first); contacts within 1.17 times their covalent radii and 0.7 Å of both atoms' shortest: none", "structure": {"cell_A": [[4.337, 6.036, 0.0], [-8.675, 6.036, 0.0], [0.0, 0.0, 53.76]], "symbols": "Bi O O Bi O O Sr Sr O O Bi O O Bi Bi O O Bi O O Sr Sr O O Bi O O Bi Bi O O Bi O O Sr Sr O O Bi O O Bi Bi O O Bi O O Sr Sr O O Bi O O Bi Bi O O Bi O O Sr Sr O O Bi O O Bi Bi O O Bi O O Sr Sr O O Bi O O Bi F F Y Y F F F F F F Y Y F F F F F F Y Y F F F F F F Y Y F F F F F F Y Y F F F F F F Y Y F F F F F F Y Y F F F F F F Y Y F F F F F F Y Y F F F F F F Y Y F F F F F F Y Y F F F F F F Y Y F F F F F F Y Y F F F F F F Y Y F F F F F F Y Y F F F F F F Y Y F F F F F F Y Y F F F F F F Y Y F F F F", "substrate_atoms": 84, "positions_from_the_learned_potential_A": [[-2.17, 9.14, 7.38], [-4.33, 9.77, 7.67], [-6.5, 5.21, 7.72], [-4.34, 11.93, 7.8], [-2.17, 8.42, 9.27], [-4.34, 5.84, 9.82], [-4.34, 9.46, 10.44], [-2.17, 6.59, 10.96], [-2.17, 10.22, 11.59], [-4.34, 7.63, 12.12], [-2.17, 10.15, 13.6], [-4.34, 10.83, 13.75], [-2.17, 6.28, 13.75], [-0.0, 6.93, 14.04], [-4.34, 9.82, 16.93], [-2.17, 10.47, 17.21], [-4.34, 11.95, 17.22], [-2.17, 6.6, 17.37], [-4.34, 3.08, 18.84], [-2.17, 6.52, 19.37], [-2.17, 10.17, 20.04], [-4.34, 7.29, 20.56], [-4.34, 10.92, 21.14], [-2.17, 8.32, 21.67], [-4.33, 4.83, 23.19], [-6.51, 5.48, 23.28], [-4.34, 6.98, 23.35], [-2.16, 7.61, 23.58], [2.17, 3.1, 7.38], [0.0, 3.73, 7.67], [2.17, 5.21, 7.72], [-0.0, 5.89, 7.8], [-6.5, 8.42, 9.27], [-4.34, 11.88, 9.82], [0.0, 3.43, 10.44], [-6.5, 6.59, 10.96], [2.17, 4.19, 11.59], [0.0, 1.6, 12.12], [2.17, 4.11, 13.6], [0.0, 4.8, 13.75], [-6.51, 6.28, 13.75], [-4.34, 6.93, 14.04], [0.0, 3.79, 16.93], [2.17, 4.43, 17.21], [0.0, 5.92, 17.22], [-6.51, 6.6, 17.37], [-4.34, 9.12, 18.84], [-6.5, 6.54, 19.37], [2.17, 4.12, 20.04], [-0.0, 1.25, 20.55], [0.02, 4.86, 21.15], [-6.5, 8.31, 21.71], [-4.35, 10.83, 23.17], [2.16, 5.48, 23.28], [-0.01, 0.92, 23.32], [-6.52, 7.59, 23.62], [-2.17, 3.1, 7.38], [-4.33, 3.73, 7.67], [-2.17, 5.21, 7.72], [-4.34, 5.89, 7.8], [-2.17, 2.38, 9.27], [0.0, 5.84, 9.82], [-4.34, 3.43, 10.44], [2.17, 6.59, 10.96], [-2.17, 4.19, 11.59], [0.0, 7.63, 12.12], [-2.17, 4.11, 13.6], [-4.34, 4.8, 13.75], [2.17, 6.28, 13.75], [-0.0, 0.89, 14.04], [-4.34, 3.79, 16.93], [-2.17, 4.43, 17.21], [-4.34, 5.92, 17.22], [2.17, 6.6, 17.37], [-0.0, 3.08, 18.84], [2.17, 6.52, 19.37], [-2.17, 4.13, 20.06], [-0.0, 7.28, 20.54], [-4.36, 4.88, 21.17], [-2.17, 2.27, 21.68], [-0.01, 4.8, 23.17], [-2.17, 5.52, 23.15], [-0.0, 6.95, 23.31], [-2.18, 1.56, 23.59], [-2.6, 3.88, 46.38], [-1.48, 9.89, 46.37], [-1.78, 5.5, 45.08], [-4.17, 3.07, 45.08], [1.71, 7.49, 45.11], [-1.63, 7.71, 45.13], [-1.45, 9.9, 43.74], [-2.53, 3.87, 43.74], [-0.85, 2.18, 42.88], [0.22, 8.25, 42.88], [-0.49, 6.55, 41.57], [-2.48, 3.05, 41.57], [-4.03, 4.67, 41.56], [-0.65, 4.34, 41.56], [0.2, 8.25, 40.26], [-0.85, 2.16, 40.26], [-2.52, 3.84, 39.37], [-1.46, 9.94, 39.37], [-1.83, 5.56, 38.07], [-4.16, 3.01, 38.07], [1.72, 7.43, 38.07], [-1.66, 7.77, 38.07], [-1.46, 9.94, 36.77], [-2.52, 3.84, 36.77], [-0.85, 2.16, 35.88], [0.21, 8.26, 35.88], [-0.49, 6.54, 34.58], [-2.48, 3.05, 34.58], [-4.03, 4.67, 34.58], [-0.65, 4.33, 34.58], [0.2, 8.25, 33.27], [-0.85, 2.16, 33.27], [-2.52, 3.84, 32.39], [-1.46, 9.94, 32.38], [-1.82, 5.55, 31.11], [-4.17, 3.01, 31.11], [1.72, 7.43, 31.07], [-1.66, 7.76, 31.07], [-1.47, 9.91, 29.75], [-2.53, 3.85, 29.76], [-0.87, 2.18, 28.89], [0.22, 8.23, 28.9], [-0.52, 6.61, 27.59], [-2.48, 3.01, 27.61], [-4.03, 4.61, 27.56], [-0.67, 4.4, 27.53], [0.28, 8.25, 26.28], [-0.83, 2.27, 26.27], [-4.04, 7.91, 46.38], [-7.26, 7.88, 46.37], [-3.23, 9.52, 45.08], [-5.62, 7.1, 45.08], [-4.07, 5.48, 45.11], [-7.42, 5.7, 45.13], [-7.24, 7.89, 43.74], [-3.98, 7.9, 43.74], [-2.29, 6.21, 42.88], [-5.56, 6.23, 42.88], [-6.28, 4.54, 41.57], [-3.93, 7.08, 41.57], [-5.48, 8.7, 41.56], [-2.1, 8.36, 41.56], [-5.58, 6.24, 40.26], [-2.3, 6.18, 40.26], [-3.96, 7.87, 39.37], [-7.24, 7.93, 39.37], [-3.27, 9.58, 38.07], [-5.61, 7.03, 38.07], [-4.06, 5.41, 38.07], [-7.44, 5.75, 38.07], [-7.24, 7.93, 36.77], [-3.96, 7.87, 36.77], [-2.3, 6.19, 35.88], [-5.58, 6.24, 35.88], [-6.27, 4.53, 34.58], [-3.93, 7.08, 34.58], [-5.48, 8.7, 34.58], [-2.1, 8.36, 34.58], [-5.58, 6.24, 33.27], [-2.3, 6.18, 33.27], [-3.96, 7.87, 32.39], [-7.24, 7.93, 32.38], [-3.27, 9.57, 31.1], [-5.62, 7.03, 31.1], [-4.07, 5.41, 31.07], [-7.45, 5.75, 31.07], [-7.25, 7.91, 29.75], [-3.98, 7.87, 29.75], [-2.3, 6.22, 28.9], [-5.59, 6.22, 28.89], [-6.32, 4.58, 27.58], [-3.93, 7.0, 27.6], [-5.47, 8.62, 27.5], [-2.13, 8.4, 27.48], [-5.48, 6.17, 26.26], [-2.28, 6.2, 26.29], [3.19, 5.89, 46.38], [-0.04, 5.87, 46.37], [-0.34, 1.47, 45.08], [1.61, 5.08, 45.08], [-5.52, 9.5, 45.11], [-0.19, 3.68, 45.13], [-0.01, 5.88, 43.74], [3.25, 5.88, 43.74], [-3.74, 10.23, 42.88], [1.66, 4.22, 42.88], [0.95, 2.53, 41.57], [3.3, 5.06, 41.57], [1.75, 6.68, 41.56], [-7.88, 6.35, 41.56], [1.65, 4.23, 40.26], [-3.74, 10.21, 40.26], [3.27, 5.86, 39.37], [-0.01, 5.91, 39.37], [-0.38, 1.53, 38.07], [1.62, 5.02, 38.07], [-5.51, 9.44, 38.07], [-0.21, 3.74, 38.07], [-0.01, 5.92, 36.77], [3.27, 5.86, 36.77], [-3.74, 10.21, 35.88], [1.65, 4.23, 35.88], [0.96, 2.52, 34.58], [3.3, 5.07, 34.58], [1.75, 6.69, 34.58], [-7.88, 6.34, 34.58], [1.65, 4.23, 33.27], [-3.74, 10.21, 33.27], [3.27, 5.86, 32.39], [-0.01, 5.91, 32.38], [-0.38, 1.52, 31.1], [1.61, 5.02, 31.1], [-5.51, 9.44, 31.07], [-0.21, 3.74, 31.07], [-0.02, 5.9, 29.75], [3.25, 5.87, 29.75], [-3.77, 10.23, 28.88], [1.67, 4.21, 28.89], [0.92, 2.57, 27.59], [3.29, 5.0, 27.57], [1.76, 6.63, 27.48], [-7.92, 6.4, 27.47], [1.72, 4.17, 26.26], [-3.73, 10.25, 26.26]], "relaxed_positions_A": [[-2.17, 9.14, 7.38], [-4.33, 9.77, 7.67], [-6.5, 5.21, 7.72], [-4.34, 11.93, 7.8], [-2.17, 8.42, 9.27], [-4.34, 5.84, 9.82], [-4.34, 9.46, 10.44], [-2.17, 6.59, 10.96], [-2.17, 10.22, 11.59], [-4.34, 7.63, 12.12], [-2.17, 10.15, 13.6], [-4.34, 10.83, 13.75], [-2.17, 6.28, 13.75], [0.0, 6.93, 14.04], [-4.34, 9.82, 16.93], [-2.17, 10.47, 17.21], [-4.34, 11.95, 17.22], [-2.17, 6.6, 17.37], [-4.34, 3.08, 18.84], [-2.18, 6.53, 19.38], [-2.17, 10.16, 19.99], [-4.34, 7.29, 20.54], [-4.34, 10.91, 21.11], [-2.19, 8.34, 21.7], [-4.35, 4.82, 23.17], [-6.53, 5.47, 23.26], [-4.36, 6.98, 23.33], [-2.17, 7.6, 23.58], [2.17, 3.1, 7.38], [0.0, 3.73, 7.67], [2.17, 5.21, 7.72], [-0.0, 5.89, 7.8], [-6.5, 8.42, 9.27], [-4.34, 11.88, 9.82], [0.0, 3.43, 10.44], [-6.5, 6.59, 10.96], [2.17, 4.19, 11.59], [0.0, 1.6, 12.12], [2.17, 4.11, 13.6], [0.0, 4.8, 13.75], [-6.51, 6.28, 13.75], [-4.34, 6.93, 14.04], [0.0, 3.79, 16.93], [2.17, 4.43, 17.21], [0.0, 5.92, 17.22], [-6.51, 6.6, 17.37], [-4.34, 9.12, 18.84], [-6.51, 6.54, 19.38], [2.16, 4.11, 19.99], [-0.01, 1.25, 20.53], [-0.01, 4.86, 21.13], [-6.51, 8.34, 21.75], [-4.36, 10.81, 23.11], [2.14, 5.47, 23.22], [-0.02, 0.91, 23.28], [-6.54, 7.56, 23.63], [-2.17, 3.1, 7.38], [-4.33, 3.73, 7.67], [-2.17, 5.21, 7.72], [-4.34, 5.89, 7.8], [-2.17, 2.38, 9.27], [0.0, 5.84, 9.82], [-4.34, 3.43, 10.44], [2.17, 6.59, 10.96], [-2.17, 4.19, 11.59], [0.0, 7.63, 12.12], [-2.17, 4.11, 13.6], [-4.34, 4.8, 13.75], [2.17, 6.28, 13.75], [0.0, 0.89, 14.04], [-4.34, 3.79, 16.93], [-2.17, 4.43, 17.21], [-4.34, 5.92, 17.22], [2.17, 6.6, 17.37], [0.0, 3.08, 18.84], [2.16, 6.52, 19.38], [-2.18, 4.12, 20.0], [-0.01, 7.28, 20.53], [-4.36, 4.88, 21.16], [-2.18, 2.29, 21.69], [-0.02, 4.79, 23.14], [-2.19, 5.5, 23.19], [-0.02, 6.95, 23.29], [-2.19, 1.54, 23.57], [-2.56, 3.88, 46.36], [-1.45, 9.89, 46.35], [-1.75, 5.49, 45.06], [-4.14, 3.07, 45.06], [1.74, 7.49, 45.09], [-1.6, 7.71, 45.11], [-1.42, 9.9, 43.72], [-2.5, 3.87, 43.72], [-0.81, 2.18, 42.86], [0.25, 8.24, 42.86], [-0.46, 6.55, 41.55], [-2.45, 3.05, 41.55], [-4.0, 4.67, 41.54], [-0.62, 4.33, 41.54], [0.24, 8.25, 40.24], [-0.82, 2.16, 40.24], [-2.48, 3.84, 39.35], [-1.43, 9.94, 39.35], [-1.79, 5.56, 38.05], [-4.13, 3.01, 38.05], [1.75, 7.42, 38.05], [-1.62, 7.76, 38.05], [-1.43, 9.94, 36.75], [-2.48, 3.84, 36.74], [-0.82, 2.16, 35.86], [0.24, 8.25, 35.86], [-0.45, 6.54, 34.56], [-2.45, 3.05, 34.56], [-4.0, 4.67, 34.56], [-0.62, 4.33, 34.55], [0.24, 8.25, 33.25], [-0.82, 2.16, 33.25], [-2.48, 3.84, 32.37], [-1.43, 9.94, 32.36], [-1.78, 5.54, 31.07], [-4.13, 3.01, 31.06], [1.76, 7.43, 31.07], [-1.62, 7.76, 31.08], [-1.43, 9.9, 29.74], [-2.49, 3.85, 29.75], [-0.83, 2.19, 28.9], [0.26, 8.22, 28.91], [-0.49, 6.6, 27.57], [-2.44, 3.0, 27.57], [-4.0, 4.6, 27.57], [-0.64, 4.39, 27.54], [0.28, 8.24, 26.3], [-0.8, 2.22, 26.29], [-4.01, 7.9, 46.36], [-7.23, 7.88, 46.35], [-3.2, 9.52, 45.06], [-5.59, 7.09, 45.06], [-4.04, 5.48, 45.09], [-7.38, 5.69, 45.11], [-7.2, 7.89, 43.72], [-3.95, 7.89, 43.72], [-2.26, 6.2, 42.86], [-5.53, 6.23, 42.86], [-6.24, 4.54, 41.55], [-3.9, 7.07, 41.55], [-5.45, 8.69, 41.54], [-2.07, 8.36, 41.54], [-5.55, 6.24, 40.24], [-2.26, 6.18, 40.24], [-3.93, 7.87, 39.35], [-7.21, 7.92, 39.35], [-3.24, 9.58, 38.05], [-5.58, 7.03, 38.05], [-4.03, 5.41, 38.05], [-7.41, 5.75, 38.05], [-7.21, 7.93, 36.75], [-3.93, 7.87, 36.74], [-2.27, 6.18, 35.86], [-5.55, 6.24, 35.86], [-6.24, 4.53, 34.56], [-3.9, 7.07, 34.56], [-5.45, 8.7, 34.56], [-2.07, 8.35, 34.55], [-5.55, 6.24, 33.25], [-2.26, 6.18, 33.25], [-3.93, 7.87, 32.37], [-7.21, 7.92, 32.36], [-3.23, 9.56, 31.06], [-5.58, 7.04, 31.06], [-4.03, 5.42, 31.07], [-7.41, 5.74, 31.07], [-7.21, 7.9, 29.75], [-3.95, 7.88, 29.74], [-2.27, 6.23, 28.91], [-5.55, 6.2, 28.9], [-6.29, 4.57, 27.55], [-3.9, 6.99, 27.57], [-5.44, 8.62, 27.52], [-2.11, 8.39, 27.5], [-5.46, 6.16, 26.27], [-2.25, 6.16, 26.32], [3.22, 5.89, 46.36], [-0.0, 5.86, 46.35], [-0.31, 1.47, 45.06], [1.64, 5.08, 45.06], [-5.48, 9.5, 45.09], [-0.16, 3.68, 45.11], [0.03, 5.87, 43.72], [3.28, 5.88, 43.72], [-3.71, 10.23, 42.86], [1.7, 4.22, 42.86], [0.99, 2.52, 41.55], [3.33, 5.06, 41.55], [1.78, 6.68, 41.54], [-7.85, 6.35, 41.54], [1.68, 4.23, 40.24], [-3.71, 10.21, 40.24], [3.3, 5.85, 39.35], [0.02, 5.91, 39.35], [-0.35, 1.53, 38.05], [1.65, 5.02, 38.05], [-5.47, 9.44, 38.05], [-0.18, 3.74, 38.05], [0.02, 5.91, 36.75], [3.3, 5.85, 36.74], [-3.71, 10.21, 35.86], [1.68, 4.23, 35.86], [0.99, 2.52, 34.56], [3.33, 5.06, 34.56], [1.78, 6.68, 34.56], [-7.85, 6.34, 34.55], [1.68, 4.23, 33.25], [-3.71, 10.21, 33.25], [3.3, 5.85, 32.37], [0.02, 5.91, 32.36], [-0.34, 1.52, 31.06], [1.65, 5.03, 31.06], [-5.47, 9.44, 31.07], [-0.17, 3.73, 31.07], [0.02, 5.89, 29.75], [3.28, 5.87, 29.74], [-3.72, 10.24, 28.89], [1.71, 4.2, 28.9], [0.96, 2.58, 27.56], [3.33, 5.0, 27.56], [1.79, 6.63, 27.52], [-7.88, 6.4, 27.49], [1.74, 4.2, 26.28], [-3.71, 10.24, 26.28]], "largest_force_eV_per_A": 0.046}, "notes_on_the_results": {"warnings": ["In the slab of YF₃, the elements' potentials have shifted from the bulk's by amounts that differ by 0.33 eV, and their mean places its edges."]}, "run_times": ["structure search with the learned potential PET-MAD and D3 (228 atoms): 480 s on 16 vCPUs (AMD EPYC).", "r²SCAN+rVV10 potentials and edges of a bulk crystal in our DFT code, 2 runs (14 to 16 atoms): 5 to 9 s each on 16 vCPUs (AMD EPYC).", "HSE06 band edges of a bulk crystal in our DFT code, 2 runs (14 to 16 atoms): 9 to 13 s each on 16 vCPUs (AMD EPYC, Intel Xeon).", "r²SCAN+rVV10 relaxation of a slab in our DFT code, 3 runs (84 to 228 atoms): 34 to 886 s each on 16 vCPUs (AMD EPYC, Intel Xeon).", "r²SCAN+rVV10 single point of a slab in our DFT code, 3 runs (84 to 228 atoms): 26 to 359 s each on 16 vCPUs (AMD EPYC, Intel Xeon)."]}